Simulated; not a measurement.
{"material": "I4/mmm Sr₄As₂O(001) on R-3c Ga₂O₃(10-11)", "family": "junctions of semiconductors and insulators", "design": {"substrate": "Ga2O3 R-3c", "film": "Sr4As2O", "fit": 1}, "method": "One abrupt interface between two stoichiometric slabs in vacuum, at 0 K, with the film strained to the substrate. Indices are on the axes of each space group's standard setting. Each crystal was relaxed beforehand in r²SCAN+rVV10 in VASP. The learned potential PET-MAD ranked its faces and endings, and with D3 chose the arrangement, and but for magnetic metals and some other magnets set the film's thinning and inner displacements and each slab's far face, which DFT holds as they are. r²SCAN+rVV10 in our DFT code (PAW, 480 eV, dipole correction) relaxed up to 6 Å on each side of the interface, and the same atoms of each slab alone, for up to three pairs of endings. The values are those of the pair with the highest work of separation less the cost of its two cuts, which is the potential's less what the bare slabs gain in DFT. Band edges are those of the unstrained bulk crystals in HSE06, plus any spin–orbit shift from r²SCAN in VASP, lined up by the atoms' potentials in each slab's middle, and followed to the interface along any field there.", "check_against_measurements": {"summary": "The valence offsets were compared with published measurements on 103 pairs, whatever face was measured, and the conduction offsets on 40, many of them derived from measured gaps. They were 0.91 and 0.93 eV off (root mean square). Half of the valence offsets were within 0.38 eV, but 19 missed by over 1 eV, and the worst by 3.9 eV. Sorted afterwards, those with a face that is said to be made neutral by a partly filled plane, or with a warning of a field, did no better than predicting no change, and those with a gap of over 6 eV were about 1.2 eV off. The work and the dipole are unchecked. About a fifth of the library was added after this comparison: most of its magnets, ordered alloys and semimetals, every crystal of over 24 atoms, and those with Pr, Nd or a noble gas.", "properties": {"valence offset": {"bar": "missed, with a mean error in a change of 0.92 eV, against a bar of 0.35 and 1.76 for predicting no change", "least_change_taken_as_resolved": "0.95 eV"}, "conduction offset": {"bar": "missed, with a mean error in a change of 0.70 eV, against a bar of 0.35 and 1.42 for predicting no change", "least_change_taken_as_resolved": "0.95 eV"}}}, "known_limit": "Our DFT code often warns that a k-mesh, which is shifted off Γ, lacks the crystal's symmetry. For 107 bulk crystals with that warning, the HSE06 gaps were within 0.1 eV of VASP's. Its effect on the slabs is untested.", "warnings": ["Nothing tests how far the two crystals would react in time, or whether this interface could be grown. Other faces, endings or oxygen contents can give very different values."], "caution": "Some of these results are doubtful; see the notes after them.", "substrate": {"formula": "Ga2O3", "space_group": "R-3c", "lattice_lengths_A": [4.985, 4.985, 13.421], "face": "(10-11)", "cells_in_the_ending": 1, "outer_planes_before_relaxing": "O, Ga at 0.4 Å, O at 0.8 Å, Ga at 1.2 Å", "on_the_relaxed_bare_face": "each element's outermost atom lies at a depth of 0.0 Å for O and 0.7 Å for Ga", "hse06_gap_eV": 4.63, "r2scan_rvv10_gap_without_spin_orbit_coupling_eV": 3.53, "spin_orbit_coupling_included": true, "bare_ionisation_energy_eV": 9.12, "bare_electron_affinity_eV": 4.48}, "film": {"formula": "Sr4As2O", "space_group": "I4/mmm", "lattice_lengths_A": [4.839, 4.839, 16.302], "face": "(001)", "cells_in_the_ending": 1, "outer_planes_before_relaxing": "Sr, As at 0.6 Å, Sr₂O at 2.8 Å", "on_the_relaxed_bare_face": "each element's outermost atom lies at a depth of 0.0 Å for Sr, 0.5 Å for As and 2.6 Å for O", "note": "The lattice lengths are the unstrained crystal's, and the bare levels the strained film's.", "hse06_gap_eV": 1.75, "r2scan_rvv10_gap_without_spin_orbit_coupling_eV": 1.52, "spin_orbit_coupling_included": true, "bare_ionisation_energy_eV": 3.76, "bare_electron_affinity_eV": 2.01}, "fit": "2 cells of Sr₄As₂O(001) on 2 of Ga₂O₃(10-11), with [010] along [1-210], in 46.9 Å² and 132 atoms; the film is strained by +3.0% and −2.9% in the plane and +0.2% along its normal", "values": {"valence_offset_eV": 3.68, "conduction_offset_eV": 0.79, "work_of_separation_J_per_m2": 1.66, "shortest_distance_across_A": 2.37, "interface_dipole_eV": -1.67, "alignment": "staggered (type II), with the lower conduction edge in Ga₂O₃ and the higher valence edge in Sr₄As₂O"}, "standard_errors": {}, "definitions": {"valence_offset_eV": "The film's valence edge less the substrate's.", "conduction_offset_eV": "The film's conduction edge less the substrate's.", "work_of_separation_J_per_m2": "The energy to part the interface into two relaxed slabs, with the film still strained.", "shortest_distance_across_A": "The shortest distance between an atom of the substrate and one of the film.", "interface_dipole_eV": "How far joining raises the film's levels against the substrate's, from where a common vacuum level puts them."}, "search": ["the learned potential PET-MAD, with D3's dispersion, relaxed 32 placings, and has a work of separation of 1.78 J/m² for this one", "Ga₂O₃ ends, before relaxing and in one cell of its face, in O, Ga at 0.4 Å, O at 0.8 Å, Ga at 1.2 Å", "Sr₄As₂O ends, before relaxing and in one cell of its face, in Sr, As at 0.6 Å, Sr₂O at 2.8 Å"], "other_endings": [], "bonding": "shortest distance across 2.37 Å (Sr–O, the film's atom first); contacts within 1.17 times their covalent radii and 0.7 Å of both atoms' shortest: Sr–O 12.8 per nm² at 2.37–2.95 Å, As–Ga 4.3 per nm² at 2.41–2.47 Å, Sr–Ga 2.1 per nm² at 3.09 Å", "structure": {"cell_A": [[4.985, 0.0, 0.0], [0.0, 9.399, 0.0], [0.0, 0.0, 56.0]], "symbols": "O Ga O Ga O O Ga O Ga O O Ga O Ga O O Ga O Ga O O Ga O Ga O O Ga O Ga O O Ga O Ga O O Ga O Ga O O Ga O Ga O O Ga O Ga O O Ga O Ga O O Ga O Ga O O Ga O Ga O O Ga O Ga O O Ga O Ga O O Ga O Ga O O Ga O Ga O O Ga O Ga O Sr As Sr Sr O As Sr Sr As Sr Sr O As Sr Sr As Sr Sr O As Sr Sr As Sr Sr O As Sr Sr As Sr Sr O As Sr Sr As Sr Sr O As Sr", "substrate_atoms": 90, "positions_from_the_learned_potential_A": [[1.04, 4.53, 7.13], [2.55, 3.93, 7.87], [3.79, 2.56, 7.98], [2.79, 0.97, 8.34], [0.96, 0.72, 8.62], [1.71, 3.15, 9.43], [0.03, 2.32, 9.53], [3.58, 0.95, 10.1], [2.49, 4.29, 10.68], [4.25, 3.58, 10.87], [0.78, 1.32, 11.34], [2.5, 0.6, 11.7], [1.49, 3.94, 12.22], [0.0, 2.58, 12.59], [3.25, 1.84, 12.97], [4.23, 4.33, 13.41], [2.49, 3.58, 13.78], [0.98, 2.24, 14.21], [2.49, 0.89, 14.65], [4.23, 0.15, 15.02], [3.25, 2.64, 15.46], [0.0, 1.89, 15.84], [1.51, 0.55, 16.27], [2.49, 3.9, 16.7], [0.76, 3.16, 17.08], [4.23, 0.95, 17.52], [2.49, 0.21, 17.89], [3.47, 3.56, 18.32], [0.0, 2.22, 18.76], [1.74, 1.47, 19.13], [0.76, 3.96, 19.57], [2.48, 3.22, 19.9], [3.98, 1.88, 20.36], [2.49, 0.5, 20.82], [3.23, 4.47, 21.18], [1.72, 2.17, 21.66], [4.93, 1.6, 21.95], [3.62, 0.25, 22.44], [2.46, 3.47, 22.84], [4.19, 2.81, 23.21], [1.15, 0.18, 24.27], [0.03, 4.46, 23.86], [1.47, 3.03, 24.44], [0.67, 1.62, 25.35], [3.82, 1.22, 25.47], [3.53, 9.23, 7.13], [0.05, 8.63, 7.87], [1.29, 7.26, 7.98], [0.3, 5.67, 8.34], [3.45, 5.42, 8.62], [4.2, 7.85, 9.43], [2.52, 7.02, 9.53], [1.09, 5.65, 10.1], [4.98, 8.99, 10.68], [1.75, 8.27, 10.87], [3.27, 6.02, 11.34], [0.01, 5.3, 11.7], [3.98, 8.64, 12.22], [2.49, 7.28, 12.59], [0.76, 6.54, 12.97], [1.74, 9.03, 13.41], [0.0, 8.28, 13.78], [3.47, 6.94, 14.21], [0.0, 5.59, 14.65], [1.74, 4.85, 15.02], [0.76, 7.34, 15.46], [2.49, 6.59, 15.84], [4.01, 5.25, 16.27], [0.0, 8.6, 16.7], [3.25, 7.86, 17.08], [1.74, 5.65, 17.52], [0.0, 4.91, 17.89], [0.98, 8.26, 18.32], [2.49, 6.92, 18.76], [4.23, 6.17, 19.13], [3.25, 8.66, 19.57], [0.01, 7.93, 19.95], [1.5, 6.59, 20.38], [4.95, 5.24, 20.75], [0.8, 9.14, 21.3], [4.2, 6.93, 21.66], [2.47, 6.18, 21.97], [0.99, 4.77, 22.31], [0.05, 8.12, 22.94], [1.62, 7.19, 23.3], [3.15, 5.08, 23.87], [2.97, 0.14, 24.2], [3.87, 7.92, 24.44], [2.13, 6.37, 24.94], [0.52, 5.41, 25.31], [4.19, 8.73, 48.87], [1.69, 6.36, 48.34], [1.69, 8.72, 46.16], [4.18, 6.37, 46.11], [4.18, 8.72, 46.28], [1.69, 6.37, 43.87], [4.18, 4.02, 43.26], [1.69, 6.37, 40.76], [4.18, 8.72, 40.15], [4.18, 6.37, 37.93], [1.69, 8.72, 37.92], [1.69, 6.37, 37.93], [4.18, 8.72, 35.7], [1.69, 6.37, 35.09], [4.18, 8.72, 32.59], [1.69, 6.37, 31.98], [1.72, 8.73, 29.85], [4.26, 6.35, 29.75], [4.23, 8.71, 30.11], [2.29, 6.6, 27.46], [3.16, 3.62, 26.17], [4.19, 4.03, 48.87], [1.69, 1.67, 48.34], [1.69, 4.02, 46.16], [4.18, 1.67, 46.11], [4.18, 4.02, 46.28], [1.69, 1.67, 43.87], [4.18, 8.72, 43.26], [1.69, 1.67, 40.76], [4.18, 4.02, 40.15], [4.18, 1.67, 37.93], [1.69, 4.02, 37.92], [1.69, 1.67, 37.93], [4.18, 4.02, 35.7], [1.69, 1.67, 35.09], [4.18, 4.02, 32.59], [1.69, 1.67, 31.98], [1.65, 4.03, 29.82], [4.06, 1.67, 29.71], [4.14, 4.01, 30.15], [1.32, 1.7, 27.69], [4.74, 8.29, 26.58]], "relaxed_positions_A": [[1.04, 4.53, 7.13], [2.55, 3.93, 7.87], [3.79, 2.56, 7.98], [2.79, 0.97, 8.34], [0.96, 0.72, 8.62], [1.71, 3.15, 9.43], [0.03, 2.32, 9.53], [3.58, 0.95, 10.1], [2.49, 4.29, 10.68], [4.25, 3.58, 10.87], [0.78, 1.32, 11.34], [2.5, 0.6, 11.7], [1.49, 3.94, 12.22], [0.0, 2.58, 12.59], [3.25, 1.84, 12.97], [4.23, 4.33, 13.41], [2.49, 3.58, 13.78], [0.98, 2.24, 14.21], [2.49, 0.89, 14.65], [4.23, 0.15, 15.02], [3.25, 2.64, 15.46], [0.0, 1.89, 15.84], [1.51, 0.55, 16.27], [2.49, 3.9, 16.7], [0.76, 3.16, 17.08], [4.23, 0.95, 17.52], [2.49, 0.21, 17.89], [3.47, 3.56, 18.32], [0.0, 2.22, 18.76], [1.74, 1.47, 19.13], [0.76, 3.96, 19.57], [2.49, 3.22, 19.93], [3.99, 1.87, 20.35], [2.5, 0.5, 20.83], [3.23, 4.48, 21.16], [1.72, 2.2, 21.62], [4.95, 1.58, 21.95], [3.62, 0.25, 22.41], [2.45, 3.46, 22.86], [4.19, 2.81, 23.16], [1.13, 0.29, 24.05], [-0.0, 4.43, 23.83], [1.48, 3.05, 24.43], [0.67, 1.6, 25.32], [3.81, 1.25, 25.41], [3.53, 9.23, 7.13], [0.05, 8.63, 7.87], [1.29, 7.26, 7.98], [0.3, 5.67, 8.34], [3.45, 5.42, 8.62], [4.2, 7.85, 9.43], [2.52, 7.02, 9.53], [1.09, 5.65, 10.1], [4.98, 8.99, 10.68], [1.75, 8.27, 10.87], [3.27, 6.02, 11.34], [0.01, 5.3, 11.7], [3.98, 8.64, 12.22], [2.49, 7.28, 12.59], [0.76, 6.54, 12.97], [1.74, 9.03, 13.41], [0.0, 8.28, 13.78], [3.47, 6.94, 14.21], [0.0, 5.59, 14.65], [1.74, 4.85, 15.02], [0.76, 7.34, 15.46], [2.49, 6.59, 15.84], [4.01, 5.25, 16.27], [0.0, 8.6, 16.7], [3.25, 7.86, 17.08], [1.74, 5.65, 17.52], [0.0, 4.91, 17.89], [0.98, 8.26, 18.32], [2.49, 6.92, 18.76], [4.23, 6.17, 19.13], [3.25, 8.66, 19.57], [0.01, 7.93, 19.99], [1.51, 6.59, 20.38], [4.95, 5.24, 20.77], [0.81, 9.14, 21.28], [4.2, 6.95, 21.67], [2.48, 6.17, 22.03], [0.97, 4.78, 22.3], [0.06, 8.15, 22.98], [1.61, 7.2, 23.34], [3.12, 5.11, 23.82], [2.95, 0.16, 24.16], [3.89, 7.99, 24.47], [2.01, 6.32, 24.99], [0.42, 5.34, 25.32], [4.14, 8.69, 48.83], [1.64, 6.32, 48.3], [1.64, 8.68, 46.12], [4.13, 6.33, 46.07], [4.14, 8.68, 46.24], [1.64, 6.33, 43.83], [4.14, 3.98, 43.22], [1.64, 6.33, 40.72], [4.14, 8.68, 40.11], [4.14, 6.33, 37.88], [1.64, 8.68, 37.88], [1.64, 6.33, 37.88], [4.14, 8.68, 35.66], [1.64, 6.33, 35.05], [4.14, 8.68, 32.55], [1.64, 6.33, 31.94], [1.68, 8.69, 29.84], [4.19, 6.31, 29.75], [4.18, 8.66, 30.01], [2.15, 6.57, 27.45], [3.18, 3.62, 26.21], [4.14, 3.99, 48.83], [1.64, 1.62, 48.3], [1.64, 3.98, 46.12], [4.13, 1.63, 46.07], [4.14, 3.98, 46.24], [1.64, 1.63, 43.83], [4.14, 8.68, 43.22], [1.64, 1.63, 40.72], [4.14, 3.98, 40.11], [4.14, 1.63, 37.88], [1.64, 3.98, 37.88], [1.64, 1.63, 37.88], [4.14, 3.98, 35.66], [1.64, 1.63, 35.05], [4.14, 3.98, 32.55], [1.64, 1.63, 31.94], [1.6, 3.98, 29.81], [4.06, 1.63, 29.73], [4.1, 3.98, 30.08], [1.31, 1.63, 27.64], [4.54, 8.38, 26.71]], "largest_force_eV_per_A": 0.067}, "notes_on_the_results": {"warnings": ["The joined cell has rearranged, moving an atom of Sr in Sr₄As₂O by 1.2 Å, and another search could end elsewhere.", "The crystals have begun to react or mix, and the values include that. These atoms have lost at least half of their shortest bonds to their own crystal, and are bonded to the other: 1 Sr of Sr₄As₂O (from O to O)."]}, "run_times": ["structure search with the learned potential PET-MAD and D3 (132 atoms): 369 s on 16 vCPUs (AMD EPYC).", "r²SCAN+rVV10 potentials and edges of a bulk crystal in our DFT code, 2 runs (7 to 10 atoms): 5 to 9 s each on 16 vCPUs (AMD EPYC, Intel Xeon).", "HSE06 band edges of a bulk crystal in our DFT code, 2 runs (7 to 10 atoms): 7 to 8 s each on 16 vCPUs (AMD EPYC).", "r²SCAN+rVV10 relaxation of a slab in our DFT code, 3 runs (42 to 132 atoms): 38 to 361 s each on 16 vCPUs (AMD EPYC, Intel Xeon).", "r²SCAN+rVV10 single point of a slab in our DFT code, 3 runs (42 to 132 atoms): 18 to 88 s each on 16 vCPUs (AMD EPYC)."]}